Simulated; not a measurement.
{"material": "I4₁/a HfGeO₄(001) on Pca2₁ HfO₂(100)", "family": "junctions of semiconductors and insulators", "design": {"substrate": "HfO2 Pca2_1", "film": "HfGeO4", "fit": 1}, "method": "One abrupt interface between two stoichiometric slabs in vacuum, at 0 K, with the film strained to the substrate. Each crystal was relaxed beforehand in r²SCAN+rVV10 in VASP. The learned potential PET-MAD ranked its faces and endings, and with D3 chose the arrangement, and but for a ferromagnet set the film's thinning and inner displacements and each slab's far face, which DFT holds as they are. r²SCAN+rVV10 in our DFT code (PAW, 480 eV, dipole correction) relaxed up to 6 Å on each side of the interface, and the same atoms of each slab alone, for up to three pairs of endings. The values are those of the pair with the highest work of separation less what its two cuts cost in the potential. Band edges are those of the unstrained bulk crystals in HSE06, plus any spin–orbit shift from r²SCAN in VASP, lined up by the atoms' potentials in each slab's middle, and followed to the interface along any field there.", "check_against_measurements": {"summary": "The valence offsets were compared with published measurements on 103 pairs, whatever face was measured, and the conduction offsets on 40, many of them derived from measured gaps. They were 0.91 and 0.93 eV off (root mean square). Half of the valence offsets were within 0.38 eV, but 19 missed by over 1 eV, and the worst by 3.9 eV. Sorted afterwards, those with a face that is said to be made neutral by a partly filled plane, or with a warning of a field, did no better than predicting no change, and those with a gap of over 6 eV were about 1.2 eV off. The work and the dipole are unchecked. About a fifth of the library was added after this comparison: most of its magnets, ordered alloys and semimetals, every crystal of over 24 atoms, and those with Pr, Nd or a noble gas.", "properties": {"valence offset": {"bar": "missed, with a mean error in a change of 0.92 eV, against a bar of 0.35 and 1.76 for predicting no change", "least_change_taken_as_resolved": "0.95 eV"}, "conduction offset": {"bar": "missed, with a mean error in a change of 0.70 eV, against a bar of 0.35 and 1.42 for predicting no change", "least_change_taken_as_resolved": "0.95 eV"}}}, "known_limit": "An outer plane is only partly filled on HfO₂(100) (which keeps O of a plane of O₂). Such a face's bare levels may be far from a real surface's, and so may the line-up where the crystals hardly bond. The comparison with measurements didn't count these among its partly filled polar planes. Our DFT code often warns that a k-mesh, which is shifted off Γ, lacks the crystal's symmetry. For 107 bulk crystals with that warning, the HSE06 gaps were within 0.1 eV of VASP's. Its effect on the slabs is untested.", "warnings": ["Nothing tests whether the two crystals would react, or whether this interface could be grown. Other faces, endings or oxygen contents can give very different values."], "substrate": {"formula": "HfO2", "space_group": "Pca2_1", "lattice_lengths_A": [5.223, 5.015, 5.037], "face": "(100)", "cells_in_the_ending": 1, "outer_planes_before_relaxing": "O, O at 0.5 Å, Hf at 1.1 Å, Hf at 1.4 Å", "hse06_gap_eV": 6.04, "spin_orbit_coupling_included": true, "bare_ionisation_energy_eV": 8.8, "bare_electron_affinity_eV": 2.76}, "film": {"formula": "HfGeO4", "space_group": "I4_1/a", "lattice_lengths_A": [4.846, 4.846, 10.453], "face": "(001)", "cells_in_the_ending": 1, "outer_planes_before_relaxing": "O₂, HfGe at 0.9 Å, O₂ at 1.7 Å, O₂ at 2.6 Å", "hse06_gap_eV": 6.24, "spin_orbit_coupling_included": true, "bare_ionisation_energy_eV": 8.9, "bare_electron_affinity_eV": 2.66}, "fit": "1 cell of HfGeO₄(001) on 1 of HfO₂(100), with [010] along [010], in 25.3 Å² and 84 atoms; the film is strained by +4.0% and +3.5% in the plane and −2.8% along its normal", "values": {"valence_offset_eV": -0.5, "conduction_offset_eV": -0.29, "work_of_separation_J_per_m2": 3.36, "shortest_distance_across_A": 2.11, "interface_dipole_eV": -0.4, "alignment": "staggered (type II), with the lower conduction edge in HfGeO₄ and the higher valence edge in HfO₂"}, "standard_errors": {}, "definitions": {"valence_offset_eV": "The film's valence edge less the substrate's.", "conduction_offset_eV": "The film's conduction edge less the substrate's.", "work_of_separation_J_per_m2": "The energy to part the interface into two relaxed slabs, with the film still strained.", "shortest_distance_across_A": "The shortest distance between an atom of the substrate and one of the film.", "interface_dipole_eV": "How far joining raises the film's levels against the substrate's, from where a common vacuum level puts them."}, "search": ["the learned potential PET-MAD, with D3's dispersion, relaxed 32 placings, and has a work of separation of 3.21 J/m² for this one", "HfO₂ ends, before relaxing and in one cell of its face, in O, O at 0.5 Å, Hf at 1.1 Å, Hf at 1.4 Å", "HfGeO₄ ends, before relaxing and in one cell of its face, in O₂, HfGe at 0.9 Å, O₂ at 1.7 Å, O₂ at 2.6 Å"], "other_endings": [], "bonding": "shortest distance across 2.11 Å (Hf–O, the film's atom first); contacts within 1.17 times their covalent radii and 0.7 Å of both atoms' shortest: Hf–O 7.9 per nm² at 2.11–2.15 Å, O–Hf 15.8 per nm² at 2.30–2.75 Å", "structure": {"cell_A": [[5.015, 0.0, 0.0], [0.0, 5.037, 0.0], [0.0, 0.0, 50.4]], "symbols": "O O Hf Hf O O O O Hf Hf O O O O Hf Hf O O O O Hf Hf O O O O Hf Hf O O O O Hf Hf O O O O Hf Hf O O O O Hf Ge O O O O Hf Ge O O O O Hf Ge O O O O Hf Ge O O O O Hf Ge O O O O Hf Ge O O O O Hf Ge O O", "substrate_atoms": 42, "positions_from_the_learned_potential_A": [[0.01, 3.82, 7.47], [2.46, 1.13, 7.66], [1.2, 2.53, 8.4], [3.79, 4.99, 8.59], [2.72, 3.43, 9.27], [0.08, 1.29, 9.52], [0.11, 3.79, 10.06], [2.74, 0.84, 10.4], [3.82, 2.52, 11.0], [1.18, 5.01, 11.32], [2.18, 3.27, 11.89], [4.83, 1.26, 12.31], [4.82, 3.77, 12.62], [2.15, 0.69, 13.11], [1.17, 2.52, 13.63], [3.85, 0.0, 13.97], [2.87, 3.21, 14.48], [0.2, 1.26, 15.02], [0.2, 3.78, 15.18], [2.87, 0.69, 15.72], [3.85, 2.52, 16.24], [1.17, 0.0, 16.58], [2.15, 3.21, 17.1], [4.81, 1.26, 17.63], [4.81, 3.78, 17.79], [2.15, 0.69, 18.33], [1.17, 2.52, 18.85], [3.85, 0.0, 19.19], [2.87, 3.21, 19.71], [0.2, 1.25, 20.21], [0.2, 3.77, 20.45], [2.85, 0.73, 20.92], [3.85, 2.51, 21.49], [1.19, 5.02, 21.8], [2.25, 3.3, 22.44], [4.88, 1.25, 22.77], [4.89, 3.77, 23.14], [2.19, 0.82, 23.5], [1.22, 2.49, 24.24], [3.83, 0.03, 24.32], [2.73, 3.56, 25.14], [4.64, 1.61, 25.25], [2.39, 3.67, 42.93], [4.94, 1.53, 42.93], [1.15, 0.08, 42.0], [3.66, 2.6, 42.26], [4.57, 3.92, 41.37], [2.76, 1.28, 41.37], [0.31, 1.22, 40.33], [2.0, 3.98, 40.33], [3.66, 0.08, 39.57], [1.16, 2.6, 39.56], [2.52, 1.76, 38.73], [4.8, 3.43, 38.73], [4.81, 0.89, 37.85], [2.51, 4.31, 37.85], [3.66, 2.6, 37.0], [1.15, 0.08, 37.0], [1.96, 1.45, 36.16], [0.35, 3.75, 36.16], [2.86, 3.75, 35.31], [4.47, 1.45, 35.31], [1.15, 2.6, 34.46], [3.66, 0.08, 34.47], [0.01, 4.3, 33.62], [2.3, 0.89, 33.62], [2.3, 3.4, 32.77], [0.01, 1.79, 32.77], [1.16, 0.08, 31.92], [3.66, 2.6, 31.92], [4.49, 3.95, 31.07], [2.84, 1.23, 31.09], [0.32, 1.25, 30.23], [1.98, 3.96, 30.22], [3.66, 0.09, 29.39], [1.15, 2.6, 29.39], [2.5, 1.76, 28.56], [4.85, 3.45, 28.49], [4.82, 0.93, 27.73], [2.48, 4.25, 27.68], [3.64, 2.6, 26.84], [1.14, 0.09, 26.87], [2.11, 1.3, 26.01], [0.19, 4.02, 25.85]], "relaxed_positions_A": [[0.01, 3.82, 7.47], [2.46, 1.13, 7.66], [1.2, 2.53, 8.4], [3.79, 4.99, 8.59], [2.72, 3.43, 9.27], [0.08, 1.29, 9.52], [0.11, 3.79, 10.06], [2.74, 0.84, 10.4], [3.82, 2.52, 11.0], [1.18, 5.01, 11.32], [2.18, 3.27, 11.89], [4.83, 1.26, 12.31], [4.82, 3.77, 12.62], [2.15, 0.69, 13.11], [1.17, 2.52, 13.63], [3.85, 0.0, 13.97], [2.87, 3.21, 14.48], [0.2, 1.26, 15.02], [0.2, 3.78, 15.18], [2.87, 0.69, 15.72], [3.85, 2.52, 16.24], [1.17, 0.0, 16.58], [2.15, 3.21, 17.1], [4.81, 1.26, 17.63], [4.81, 3.78, 17.79], [2.15, 0.69, 18.33], [1.17, 2.52, 18.85], [3.85, 0.0, 19.19], [2.87, 3.21, 19.71], [0.21, 1.25, 20.21], [0.2, 3.77, 20.45], [2.86, 0.72, 20.93], [3.85, 2.52, 21.48], [1.19, 5.03, 21.79], [2.24, 3.29, 22.44], [4.86, 1.25, 22.77], [4.88, 3.77, 23.13], [2.17, 0.81, 23.51], [1.21, 2.49, 24.23], [3.83, 0.03, 24.31], [2.73, 3.56, 25.13], [4.62, 1.62, 25.25], [2.38, 3.67, 42.93], [4.93, 1.53, 42.93], [1.15, 0.08, 42.0], [3.65, 2.6, 42.26], [4.56, 3.92, 41.36], [2.75, 1.28, 41.36], [0.3, 1.22, 40.33], [1.99, 3.98, 40.33], [3.65, 0.08, 39.56], [1.15, 2.6, 39.56], [2.51, 1.77, 38.73], [4.79, 3.43, 38.73], [4.8, 0.89, 37.84], [2.51, 4.31, 37.84], [3.65, 2.6, 37.0], [1.15, 0.08, 37.0], [1.96, 1.45, 36.16], [0.34, 3.75, 36.16], [2.85, 3.75, 35.3], [4.46, 1.45, 35.3], [1.15, 2.6, 34.46], [3.66, 0.08, 34.46], [-0.0, 4.31, 33.62], [2.29, 0.89, 33.62], [2.29, 3.41, 32.76], [-0.0, 1.79, 32.76], [1.15, 0.08, 31.92], [3.65, 2.6, 31.92], [4.48, 3.95, 31.07], [2.83, 1.23, 31.09], [0.31, 1.26, 30.23], [1.97, 3.96, 30.22], [3.65, 0.09, 29.38], [1.14, 2.61, 29.38], [2.49, 1.76, 28.56], [4.85, 3.46, 28.49], [4.81, 0.93, 27.72], [2.47, 4.26, 27.68], [3.63, 2.6, 26.83], [1.13, 0.1, 26.87], [2.1, 1.32, 26.01], [0.18, 4.03, 25.83]], "largest_force_eV_per_A": 0.012}, "notes_on_the_results": {"warnings": ["In the slab of HfGeO₄, the elements' potentials have shifted from the bulk's by amounts that differ by 0.49 eV, and their mean places its edges."]}, "run_times": ["structure search with the learned potential PET-MAD and D3 (84 atoms): 229 s on 16 vCPUs (AMD EPYC).", "r²SCAN+rVV10 potentials and edges of a bulk crystal in our DFT code, 2 runs (12 atoms): 6 to 10 s each on 16 vCPUs (AMD EPYC, Intel Xeon).", "HSE06 band edges of a bulk crystal in our DFT code, 2 runs (12 atoms): 11 s each on 16 vCPUs (AMD EPYC).", "r²SCAN+rVV10 relaxation of a slab in our DFT code, 3 runs (42 to 84 atoms): 44 to 595 s each on 16 vCPUs (AMD EPYC, Intel Xeon).", "r²SCAN+rVV10 single point of a slab in our DFT code, 3 runs (42 to 84 atoms): 16 to 50 s each on 16 vCPUs (AMD EPYC)."]}